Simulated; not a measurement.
{"formula": "ZrRh4Si2", "space_group": "Pnma", "property": "plasma frequency and Fermi velocity", "method": {"name": "r²SCAN", "program": "The DFT code and BoltzTraP2 26.3.1", "known_error": "In our tests on 28 metals, its plasma frequencies missed the measured ones by 13% in the median and were mostly too high, most of all in the magnets Fe and FeSn, at 1.7 and 2.6 times the measured."}, "notes": ["BoltzTraP2 interpolated the bands from 105 irreducible k-points. The sums over the Fermi surface are at 300 K, without spin–orbit coupling. The plasma frequency is Drude's, unscreened. All electrons are taken to have one mean free path λ, which isn't calculated. Correlations that make electrons heavier are left out."], "values": {"plasma_frequency_eV": 1.85, "rms_fermi_velocity_1e5_m_per_s": 1.97, "resistivity_times_mean_free_path_1e-16_ohm_m2": 30.7, "lowest_plasma_frequency_eV": 1.19, "highest_plasma_frequency_eV": 2.33, "resistivity_times_mean_free_path_along_best_axis_1e-16_ohm_m2": 21.5, "resistivity_times_mean_free_path_along_worst_axis_1e-16_ohm_m2": 69.4}, "structure": {"cell": {"a": 11.172, "b": 4.044, "c": 8.816}, "sites": [["Zr", "4c", 0.1749, 0.25, 0.1459], ["Rh", "4c", 0.1591, 0.25, 0.4914], ["Rh", "4c", 0.2349, 0.25, 0.8059], ["Rh", "4c", 0.4409, 0.25, 0.171], ["Rh", "4c", 0.5008, 0.25, 0.6142], ["Si", "4c", 0.3617, 0.25, 0.4142], ["Si", "4c", 0.4418, 0.25, 0.8828]], "relaxed_in": "r²SCAN", "starting_structure": "a guess, made by putting other elements into another crystal's structure, and relaxing or resizing it with learned potentials"}, "ground_state": {"method": "r²SCAN", "program": "dft", "energy_above_hull_meV_per_atom": 0, "magnetic_order": "none"}, "notes_on_the_results": {"notes": ["The plasma frequency is 2.33 eV along a, 1.86 along b and 1.19 along c, with a root mean square of 1.85. On their own k-mesh, these sums have 0.48 states per eV and atom at the Fermi level.", "The resistivity times λ is 21.5 × 10⁻¹⁶ Ω m² along a, 27.2 along b and 69.4 along c, with a harmonic mean of 30.7."]}, "run_times": {"this_property": ["r²SCAN single point with band energies, 3 runs (28 atoms, 120 k-points): from 12 s (bands at 46 k-points) to 1.9 min (bands at 320 k-points) on 16 vCPUs, summing to 2.9 min.", "BoltzTraP2, band interpolation and Boltzmann transport, 2 runs (28 atoms): 3 s (11 bands, 46 irreducible k-points) and 3 s (12 bands, 105 irreducible k-points) on 4 vCPUs (AMD EPYC).", "Together these used 46 vCPU-minutes."]}}